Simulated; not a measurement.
{"formula": "Ba3Ge6O12N2", "space_group": "P-3", "property": "infrared spectrum", "method": {"name": "r²SCAN, from the harmonic vibrations at Γ and the Born charges", "program": "dft", "known_error": "In our tests of r²SCAN on 200 measured infrared and Raman lines of 41 crystals, half of the frequencies were within 1.6% and nine in ten within 7%, soft ones worst, but no intensity was compared with a measurement."}, "notes": ["By symmetry, the optical modes are 11Ag + 11Eg, seen in Raman spectra alone; and 11Au + 11Eu, seen in infrared spectra alone.", "Only a few kinds of bond are examined in naming a mode's motion, so it may also stretch others.", "The lines are at their harmonic, transverse frequencies. Stability away from Γ wasn't calculated. Intensities are areas, averaged over directions and for a mole of the formula as it's written. A relative one has the largest as 100, and is null where symmetry forbids the line. Brackets give the direction of the field that is absorbed. Only the main shares of the kinetic energy are given.", "The remaining notes are on the crystal's structure and ground state.", "The gap in r²SCAN is typically 20 to 30% too narrow, by our tests."], "structure": {"cell": {"a": 7.774, "c": 6.648}, "sites": [["Ba", "1a", 0, 0, 0], ["Ba", "2d", "1/3", "2/3", 0.1062], ["Ge", "6g", 0.1624, 0.4035, 0.6176], ["O", "6g", 0.0218, 0.3168, 0.3913], ["O", "6g", 0.0469, 0.3571, 0.8454], ["N", "2d", "1/3", "2/3", 0.5621]], "relaxed_in": "r²SCAN", "starting_structure": "a guess, made by putting other elements into another crystal's structure, and relaxing or resizing it with learned potentials"}, "values": {"infrared_active_lines": 22, "strongest_line_cm-1": 745, "its_intensity_km_per_mol": 5617, "total_intensity_km_per_mol": 13676, "highest_polar_longitudinal_frequency_cm-1": 882, "lines": [{"frequency_cm-1": 57, "symmetry": "Au (∥ c)", "relative_intensity": 0, "raman_active": false, "kinetic_energy": "Ba 79%, O 18%"}, {"frequency_cm-1": 70, "symmetry": "Eu (⊥ c)", "relative_intensity": 7, "raman_active": false, "kinetic_energy": "Ba 60%, Ge 28%"}, {"frequency_cm-1": 77, "symmetry": "Eg", "relative_intensity": null, "raman_active": true, "kinetic_energy": "Ba 82%"}, {"frequency_cm-1": 86, "symmetry": "Ag", "relative_intensity": null, "raman_active": true, "kinetic_energy": "Ba 81%, Ge 15%"}, {"frequency_cm-1": 90, "symmetry": "Eu (⊥ c)", "relative_intensity": 0, "raman_active": false, "kinetic_energy": "Ba 94%"}, {"frequency_cm-1": 95, "symmetry": "Eg", "relative_intensity": null, "raman_active": true, "kinetic_energy": "O 42%, Ge 39%, Ba 16%"}, {"frequency_cm-1": 110, "symmetry": "Ag", "relative_intensity": null, "raman_active": true, "kinetic_energy": "Ge 65%, O 21%"}, {"frequency_cm-1": 116, "symmetry": "Au (∥ c)", "relative_intensity": 0, "raman_active": false, "kinetic_energy": "O 75%, Ba 17%"}, {"frequency_cm-1": 120, "symmetry": "Au (∥ c)", "relative_intensity": 6, "raman_active": false, "kinetic_energy": "Ba 64%, Ge 21%"}, {"frequency_cm-1": 136, "symmetry": "Eg", "relative_intensity": null, "raman_active": true, "kinetic_energy": "Ge 58%, O 40%"}, {"frequency_cm-1": 156, "symmetry": "Ag", "relative_intensity": null, "raman_active": true, "kinetic_energy": "Ge 44%, O 29%, N 22%"}, {"frequency_cm-1": 163, "symmetry": "Eu (⊥ c)", "relative_intensity": 0, "raman_active": false, "kinetic_energy": "Ge 52%, O 43%"}, {"frequency_cm-1": 178, "symmetry": "Au (∥ c)", "relative_intensity": 0, "raman_active": false, "kinetic_energy": "O 60%, Ge 21%, N 18%"}, {"frequency_cm-1": 196, "symmetry": "Ag", "relative_intensity": null, "raman_active": true, "kinetic_energy": "O 72%, Ge 23%"}, {"frequency_cm-1": 207, "symmetry": "Eg", "relative_intensity": null, "raman_active": true, "kinetic_energy": "O 55%, Ge 43%"}, {"frequency_cm-1": 216, "symmetry": "Eu (⊥ c)", "relative_intensity": 11, "raman_active": false, "kinetic_energy": "O 71%, Ge 27%"}, {"frequency_cm-1": 228, "symmetry": "Au (∥ c)", "relative_intensity": 1, "raman_active": false, "kinetic_energy": "Ge 51%, O 49%"}, {"frequency_cm-1": 234, "symmetry": "Eg", "relative_intensity": null, "raman_active": true, "kinetic_energy": "O 73%, Ge 26%"}, {"frequency_cm-1": 244, "symmetry": "Eu (⊥ c)", "relative_intensity": 3, "raman_active": false, "kinetic_energy": "O 80%, Ge 19%"}, {"frequency_cm-1": 245, "symmetry": "Ag", "relative_intensity": null, "raman_active": true, "kinetic_energy": "O 80%, Ge 20%"}, {"frequency_cm-1": 261, "symmetry": "Eu (⊥ c)", "relative_intensity": 35, "raman_active": false, "kinetic_energy": "O 67%, Ge 32%"}, {"frequency_cm-1": 274, "symmetry": "Eg", "relative_intensity": null, "raman_active": true, "kinetic_energy": "O 69%, Ge 31%"}, {"frequency_cm-1": 298, "symmetry": "Au (∥ c)", "relative_intensity": 1, "raman_active": false, "kinetic_energy": "O 69%, Ge 30%"}, {"frequency_cm-1": 304, "symmetry": "Ag", "relative_intensity": null, "raman_active": true, "kinetic_energy": "O 65%, Ge 35%"}, {"frequency_cm-1": 323, "symmetry": "Eu (⊥ c)", "relative_intensity": 12, "raman_active": false, "kinetic_energy": "O 58%, Ge 41%"}, {"frequency_cm-1": 326, "symmetry": "Eg", "relative_intensity": null, "raman_active": true, "kinetic_energy": "O 61%, Ge 38%"}, {"frequency_cm-1": 360, "symmetry": "Au (∥ c)", "relative_intensity": 3, "raman_active": false, "kinetic_energy": "O 47%, Ge 45%"}, {"frequency_cm-1": 398, "symmetry": "Ag", "relative_intensity": null, "raman_active": true, "kinetic_energy": "O 51%, N 39%"}, {"frequency_cm-1": 414, "symmetry": "Au (∥ c)", "relative_intensity": 2, "raman_active": false, "kinetic_energy": "N 61%, Ge 30%"}, {"frequency_cm-1": 441, "symmetry": "Ag", "relative_intensity": null, "raman_active": true, "kinetic_energy": "O 35%, N 33%, Ge 32%"}, {"frequency_cm-1": 507, "symmetry": "Ag", "relative_intensity": null, "raman_active": true, "kinetic_energy": "O 71%, Ge 29%"}, {"frequency_cm-1": 520, "symmetry": "Eu (⊥ c)", "relative_intensity": 4, "raman_active": false, "kinetic_energy": "O 77%, Ge 23%"}, {"frequency_cm-1": 546, "symmetry": "Eg", "relative_intensity": null, "raman_active": true, "kinetic_energy": "O 72%, Ge 28%", "motion": "stretches Ge–O"}, {"frequency_cm-1": 573, "symmetry": "Au (∥ c)", "relative_intensity": 13, "raman_active": false, "kinetic_energy": "O 69%, Ge 26%", "motion": "stretches Ge–O"}, {"frequency_cm-1": 745, "symmetry": "Eu (⊥ c)", "relative_intensity": 100, "raman_active": false, "kinetic_energy": "O 59%, N 30%", "motion": "stretches Ge–O"}, {"frequency_cm-1": 764, "symmetry": "Ag", "relative_intensity": null, "raman_active": true, "kinetic_energy": "O 90%", "motion": "stretches Ge–O"}, {"frequency_cm-1": 788, "symmetry": "Eg", "relative_intensity": null, "raman_active": true, "kinetic_energy": "O 58%, N 34%", "motion": "stretches Ge–O"}, {"frequency_cm-1": 791, "symmetry": "Au (∥ c)", "relative_intensity": 39, "raman_active": false, "kinetic_energy": "O 80%, Ge 20%", "motion": "stretches Ge–O"}, {"frequency_cm-1": 800, "symmetry": "Eg", "relative_intensity": null, "raman_active": true, "kinetic_energy": "O 80%, Ge 17%", "motion": "stretches Ge–O"}, {"frequency_cm-1": 802, "symmetry": "Eu (⊥ c)", "relative_intensity": 5, "raman_active": false, "kinetic_energy": "O 80%, Ge 18%", "motion": "stretches Ge–O"}, {"frequency_cm-1": 837, "symmetry": "Ag", "relative_intensity": null, "raman_active": true, "kinetic_energy": "O 82%, Ge 18%", "motion": "stretches Ge–O"}, {"frequency_cm-1": 861, "symmetry": "Eu (⊥ c)", "relative_intensity": 0, "raman_active": false, "kinetic_energy": "N 61%, O 35%"}, {"frequency_cm-1": 861, "symmetry": "Eg", "relative_intensity": null, "raman_active": true, "kinetic_energy": "N 55%, O 40%", "motion": "stretches Ge–O"}, {"frequency_cm-1": 865, "symmetry": "Au (∥ c)", "relative_intensity": 3, "raman_active": false, "kinetic_energy": "O 94%", "motion": "stretches Ge–O"}]}, "ground_state": {"method": "r²SCAN", "program": "dft", "energy_above_hull_meV_per_atom": 0, "magnetic_order": "none"}, "notes_on_the_results": {"notes": ["The Born charges, as means over directions and each element's atoms, are 2.73 for Ba, 3.15 for Ge, −1.88 for O and −2.24 for N. A line's dipole needn't follow from the mean Born charges, since their principal values run from −3.07 to −1.31 for O and from −2.56 to −1.62 for N."]}, "run_times": {"this_property": ["r²SCAN DFPT Γ-point phonons, permittivity and Born charges with their ground state (23 atoms, 36 k-points, further k-points of its own for the field's response): 48 s on 16 vCPUs (AMD EPYC)."]}}